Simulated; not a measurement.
{"film": "amorphous Ga–Zn oxide (Ga:Zn = 1:5)", "defect": "one added O", "series": "Added O atoms in amorphous Ga–Zn oxide (Ga:Zn = 1:5), from site to site", "method": "Plane-wave PAW DFT in our DFT code, at the one k-point (¼, ¼, ¼) and at the film's own fixed lattice. r²SCAN found the structures, with the middle of a smooth cutoff at 330 eV in the searches and then at 540 eV. HSE06, DD-PBE0 and HISS are single points at those structures, at 510 eV. DD-PBE0 has 1/ε∞ = 0.288 of exact exchange, by the film's calculated ε∞, and HISS is a double range-separated hybrid. An even number of electrons was relaxed without spin, and then tested for a lower magnetic state in r²SCAN, but in the hybrids only at a peroxide's saddles with a narrow gap. \"HSE06, relaxed\" is no single point, but has each structure converged again in HSE06. At each charge DFT relaxed starting structures about the site. Where a first round of those gave a form of the wanted sort, with an even number of electrons, a learned potential proposed more. The lowest form of that sort was taken, which needn't be the lowest in the cell. Where hops were searched, it then settled, step by step, into any lower minimum that it reaches with its charge kept, either over less than 0.2 eV or, if that minimum is no hop away, by a way no higher than its lowest hop. The film wasn't annealed about it. At −2 the added O is an oxide ion like the rest, and is taken to be the one that is left over when all O are matched to the perfect film's sites by the least movement. At 0 two O are bonded, as a peroxide. The first starts lay within about 3.5 Å of the chosen O, and were followed wherever they relaxed to. The charge −1, which has one hole within 4.2 Å of the added O, was searched from their forms. A single hole counts as trapped if two atoms have at least 0.45 of its spin in r²SCAN, by Hirshfeld's moments. r²SCAN tends to spread a hole, and to distort the film too little about it. It may find none where a hybrid would, and the hybrids' single points may bind one too weakly. That, or a missed form, would make the correlation energy U too low. So a hole was also relaxed in HSE06 directly, with the metals pushed back from one O near the defect, and the spin set there. It began from r²SCAN's lowest minimum, or from the form with no hole, and r²SCAN's starts may include its result. In \"HSE06, relaxed\", levels and comparisons between sites take the lower of the two forms, unless that hole went over 4.2 Å away. Where it's over 0.1 eV the lower, those comparisons leave out the other methods' values that involve this charge, as a film's means always do. They leave out those values in every method where HSE06's hole didn't stay at the defect, and r²SCAN's lies over 0.2 eV above one that spread or went elsewhere. A hop moves the defect by over 1.5 Å, or changes which anions are bonded to each other. It keeps its charge all the way, and in r²SCAN has a barrier back of at least 0.15 eV. Ways on which the charge leaves for a band weren't aimed at, and don't count. An oxide ion often moves by pushing on the next, so any O within 3 Å of it may make that move. But where the spare's own place moves no more than 1.5 Å, it's called a rearrangement, and isn't ranked among the ion's hops. A peroxide's paths were searched without spin, so a lower one on which its two holes part would be missed. A hop's barrier is r²SCAN's highest saddle over the start, with no zero-point energy or correction for images. Where it has several, those within 0.1 eV of that one were tested too, and some lower ones, as where its prefactor is large. So was every saddle at which a peroxide's bond is over 1.6 Å long, or shared with a third O, as the hybrids raise those. Its rate adds the waiting time over any of them that lengthens the wait by a quarter or more in some method. An untested one may still be the slowest. A rate is along that one way, and counts no time in any minimum but the start. A hop's end may fall further. A single hop may be undone, so these aren't the activation energies of diffusion. Climbing-image nudged elastic bands (NEBs) ran towards the likeliest neighbouring minima. A saddle was sought at each hump, and any that converged was relaxed down both sides, until saddles, or NEBs with no hump, joined the two ends, or a few rounds had run. The lowest hops found are given, with each sort of end in turn. Rates are from harmonic transition-state theory with quantum modes and no thermal expansion, times Skodje and Truhlar's tunnelling factor for a parabolic barrier. A prefactor is one saddle's rate divided by exp(−barrier/kT), so it includes the zero-point energy, which the barrier leaves out. Every method's rate has r²SCAN's prefactor, in which any other mode within 15 cm⁻¹ of zero counts as 15. The modes are the whole cell's, at the lower cutoff. Structures and charges are r²SCAN's. A way that was still unjoined after a few rounds of NEBs was dropped, unless those put it under every joined hop, in which case more were run. In, Ga and Zn count as bonded to O, F or N within 2.65, 2.35 and 2.5 Å, and to Cl within 0.35 more. Two anions are bonded within 2.1 Å, or 2.3 with Cl. A metal's count of O leaves out an added O₂. Its bond to O is broken or made if it passes that length by 0.15 Å on both sides.", "film's_making": "The film is modelled by 7 cubic, periodic and stoichiometric cells of 150 atoms, with no surface and no hydrogen of their own. A learned potential cooled each from a melt, at 30 K/ps from 1,900 to 700 K, at no pressure. Most compositions were cooled more slowly, but those like this one then tend to crystallise. 1 more of this film's cells was dropped for beginning to crystallise. r²SCAN relaxed the cells to zero pressure, though a cube keeps a shear stress of about 1 GPa, and aged them: it put a vacancy (neutral, and +2) or a proton at each O, or a hydride beside each metal atom, relaxed, undid that and relaxed again, and kept any form that was over 0.04 eV lower with no O–O or metal–metal bond. A wider search can still find lower ones. A sputtered or ALD film isn't made so, and its structure may differ.", "known_errors": "At 14 sites of seven such defects in two compositions, r²SCAN's search was repeated with about twice the starts and paths. Two, of F and Cl in an O's place, found lower starts and hadn't ended. Of the others' 14 lowest barriers, eight stayed within 0.05 eV, and six fell, by 3 to 23%, so a lower hop is often missed. Converged again in cells four times as large, in r²SCAN at the lower cutoff, 13 barriers moved by 0.06 eV (root mean square; 4% of their mean), and one of them by about 20%. Another, which moves 26 atoms, didn't converge there. At the same structures, 94 r²SCAN barriers, none of them O₂'s, differed in VASP by 0.05 eV (root mean square; 4% of their mean), and the oxide ion's by 9%. Against the RPA at the same structures, 131 barriers of F, Cl, N₂ and the oxide ion differed by 8% in r²SCAN, 4% in HSE06, 5% in DD-PBE0 and 14% in HISS (root mean squares, over their mean of 1.3 eV). But 31 of a peroxide were on average 5% under the RPA's in r²SCAN, and 28% over it in HSE06, 33% in DD-PBE0 and 55% in HISS. These defects' prefactors weren't tested, and nor was the harmonic approximation.", "lab_check": "We know of no measured barrier or rate that is surely this defect's, so these values are unchecked.", "cell": {"atoms": "Ga12 Zn60 O78", "side_Å": 12.34, "film's_density_g/cm³": 5.27}, "site": "cell 5, site 117, an O that was chosen at random, apart from its cell's others", "charges": [{"charge": "−2", "start": {"it_is": "an oxide ion", "its_anions": [{"atom": "O", "its_metals_(and_how_many_O_each_has)": "Ga at 1.85 Å (4 O), Ga at 1.88 Å (5 O), Zn at 1.96 Å (4 O)", "Bader_charge_e": -1.33}]}, "other_charges'_lowest_forms,_with_electrons_at_the_conduction_edge": {"0": {"away_Å": 3.4, "over_this_start,_with_that_move_but_no_barrier_eV": {"r²SCAN": 1.88, "HSE06": 2.26, "DD-PBE0": 3.13, "HISS": 2.88, "HSE06, relaxed": 2.26}}, "−1": {"away_Å": 5.1, "over_this_start,_with_that_move_but_no_barrier_eV": {"r²SCAN": 1.13, "HSE06": 1.47, "DD-PBE0": 1.87, "HISS": 1.64, "HSE06, relaxed": 1.46}}}, "search": "22 relaxations at neighbouring places, 33 NEBs and 23 saddles, some of which may be the same", "hops": [{"hop": "the spare oxide ion moves on", "the_spare's_place_moves,_whichever_O_takes_it,_by_Å": 2.75, "saddles_on_the_way": 1, "film's_change": {"furthest_move": "O by 1.83 Å", "move_over_0.5_Å": "9 O and 4 Zn", "bonds_broken": "1 Ga–O and 8 Zn–O", "bonds_made": "1 Ga–O and 10 Zn–O"}, "saddle": {"its_unstable_mode_moves_most": "O", "moving_O's_metals": "Ga at 1.96 Å (5 O), Zn at 1.98 Å (4 O), Zn at 2.07 Å (5 O)", "atoms_within_3.5_Å_of_the_moving_O_xyz": "O 0.00 0.00 0.00; Ga 1.47 1.29 -0.07; Zn -0.91 -1.42 1.04; Zn -0.61 0.39 -1.94; O 1.03 1.47 -1.91; Zn 1.43 -1.81 -1.40; O 2.47 0.54 1.29; O -2.61 0.18 -1.34; O -0.36 -1.50 -2.51; Zn -2.94 0.59 0.47; Zn -1.03 2.87 -0.24; Zn 1.63 -0.65 2.51; O 0.59 -2.25 2.00; O -1.66 -2.80 -0.18; O 0.84 3.15 0.23; O -2.71 -0.64 1.91; Zn -2.36 -1.77 -1.70; O -2.24 2.40 1.14", "imaginary_wavenumber_cm⁻¹": 108}, "end": {"it_is": "an oxide ion", "its_anions": [{"atom": "O", "its_metals_(and_how_many_O_each_has)": "Zn at 2.01 Å (5 O), Zn at 2.02 Å (5 O), Zn at 2.07 Å (4 O), Ga at 2.11 Å (5 O)", "Bader_charge_e": -1.29}]}, "end_over_the_start_eV": {"r²SCAN": 0.17, "HSE06": 0.19, "DD-PBE0": 0.21, "HISS": 0.25, "HSE06, relaxed": 0.19}, "barrier_eV": {"r²SCAN": 0.56, "HSE06": 0.64, "DD-PBE0": 0.68, "HISS": 0.81, "HSE06, relaxed": 0.64}, "barrier's_range_across_methods": {"eV": 0.25, "percent_of_their_mean": 37}, "zero-point_change_eV": -0.07, "rates": {"100 °C": {"prefactor_THz": 1300.0, "log10_of_the_rate_per_second": {"r²SCAN": 7.5, "HSE06": 6.5, "DD-PBE0": 5.9, "HISS": 4.2, "HSE06, relaxed": 6.5}, "range_in_decades": 3.4}, "250 °C": {"prefactor_THz": 1000.0, "log10_of_the_rate_per_second": {"r²SCAN": 9.6, "HSE06": 8.9, "DD-PBE0": 8.4, "HISS": 7.2, "HSE06, relaxed": 8.9}, "range_in_decades": 2.4}, "400 °C": {"prefactor_THz": 940.0, "log10_of_the_rate_per_second": {"r²SCAN": 10.8, "HSE06": 10.2, "DD-PBE0": 9.9, "HISS": 8.9, "HSE06, relaxed": 10.2}, "range_in_decades": 1.9}}, "notes": ["Much of the cell rearranges on the way, so its barrier and prefactor may depend strongly on the cell's size."]}, {"hop": "the spare oxide ion moves on", "the_spare's_place_moves,_whichever_O_takes_it,_by_Å": 4.23, "saddles_on_the_way": 1, "film's_change": {"furthest_move": "O by 1.87 Å", "move_over_0.5_Å": "6 O and 3 Zn", "bonds_broken": "2 Ga–O and 6 Zn–O", "bonds_made": "3 Ga–O and 4 Zn–O"}, "saddle": {"its_unstable_mode_moves_most": "O", "moving_O's_metals": "Ga at 1.84 Å (5 O), Zn at 1.92 Å (4 O), Zn at 2.00 Å (4 O)", "atoms_within_3.5_Å_of_the_moving_O_xyz": "O 0.00 0.00 0.00; Ga 0.07 1.72 -0.63; Zn -0.44 -1.61 0.95; Zn 1.96 -0.39 -0.19; O 1.88 1.39 -1.08; O -2.11 1.06 -1.18; O 1.47 -2.16 -0.75; O -2.14 -0.68 1.62; Ga -1.57 -0.26 -2.33; Ga -2.84 0.58 0.51; O -0.26 2.95 0.70; O 1.32 -1.73 2.17; Zn 0.65 -1.93 -2.44; O 0.10 -0.15 -3.20; O -1.42 -2.06 -2.04; Ga 1.95 -0.09 2.78; O 3.13 0.27 1.35; O 0.63 1.06 3.26", "imaginary_wavenumber_cm⁻¹": 47}, "end": {"it_is": "an oxide ion", "its_anions": [{"atom": "O", "its_metals_(and_how_many_O_each_has)": "Ga at 1.97 Å (5 O), Zn at 1.99 Å (5 O), Zn at 2.05 Å (4 O), Ga at 2.09 Å (5 O)", "Bader_charge_e": -1.33}]}, "end_over_the_start_eV": {"r²SCAN": 0.36, "HSE06": 0.32, "DD-PBE0": 0.29, "HISS": 0.17, "HSE06, relaxed": 0.32}, "barrier_eV": {"r²SCAN": 0.58, "HSE06": 0.54, "DD-PBE0": 0.51, "HISS": 0.37}, "barrier's_range_across_methods": {"eV": 0.22, "percent_of_their_mean": 44}, "zero-point_change_eV": 0.05, "rates": {"100 °C": {"prefactor_THz": 8.0, "log10_of_the_rate_per_second": {"r²SCAN": 5.0, "HSE06": 5.7, "DD-PBE0": 6.1, "HISS": 7.9}, "range_in_decades": 2.9}, "250 °C": {"prefactor_THz": 12.0, "log10_of_the_rate_per_second": {"r²SCAN": 7.4, "HSE06": 7.9, "DD-PBE0": 8.2, "HISS": 9.5}, "range_in_decades": 2.1}, "400 °C": {"prefactor_THz": 14.0, "log10_of_the_rate_per_second": {"r²SCAN": 8.8, "HSE06": 9.1, "DD-PBE0": 9.4, "HISS": 10.4}, "range_in_decades": 1.6}}, "notes": ["At the saddle, a run in relaxed HSE06 failed."]}], "barriers_of_the_other_hops_that_were_found,_in_r²SCAN_at_the_lower_cutoff_eV": [0.59, 0.85]}, {"charge": "0", "start": {"it_is": "a peroxide ion", "bonds": ["O–O at 1.503 Å"], "its_anions": [{"atom": "O", "its_metals_(and_how_many_O_each_has)": "Ga at 1.94 Å (4 O), Zn at 2.05 Å (4 O), Zn at 2.23 Å (5 O)", "Bader_charge_e": -0.78}, {"atom": "O", "its_metals_(and_how_many_O_each_has)": "Zn at 1.97 Å (4 O), Zn at 2.14 Å (5 O)", "Bader_charge_e": -0.66}]}, "other_charges'_lowest_forms,_with_electrons_at_the_conduction_edge": {"−1": {"away_Å": 2.0, "over_this_start,_with_that_move_but_no_barrier_eV": {"r²SCAN": -0.75, "HSE06": -0.78, "DD-PBE0": -1.25, "HISS": -1.23, "HSE06, relaxed": -0.8}}, "−2": {"away_Å": 3.4, "over_this_start,_with_that_move_but_no_barrier_eV": {"r²SCAN": -1.88, "HSE06": -2.26, "DD-PBE0": -3.13, "HISS": -2.88, "HSE06, relaxed": -2.26}}}, "search": "36 relaxations at neighbouring places, 16 NEBs and 19 saddles, some of which may be the same", "hops": [{"hop": "the O–O bond passes to another pair of O", "saddles_on_the_way": 1, "film's_change": {"furthest_move": "O by 1.59 Å", "move_over_0.5_Å": "2 O"}, "saddle": {"its_unstable_mode_moves_most": "O", "bonds": ["O–O at 2.070 Å", "O–O at 1.927 Å"], "its_anions": [{"atom": "O", "its_metals_(and_how_many_O_each_has)": "Ga at 1.88 Å (4 O), Zn at 1.95 Å (4 O), Zn at 2.12 Å (5 O), Zn at 2.43 Å (5 O)", "Bader_charge_e": -1.11}, {"atom": "O", "its_metals_(and_how_many_O_each_has)": "Ga at 1.86 Å (4 O), Zn at 2.03 Å (4 O), Zn at 2.07 Å (5 O)", "Bader_charge_e": -1.03}, {"atom": "O", "its_metals_(and_how_many_O_each_has)": "Zn at 1.97 Å (5 O), Zn at 1.98 Å (5 O)", "Bader_charge_e": -0.65}], "moving_O's_metals": "Zn at 1.97 Å (5 O), Zn at 1.98 Å (5 O)", "atoms_within_3.5_Å_of_the_moving_O_xyz": "O 0.00 0.00 0.00; O -1.40 0.55 -1.21; Zn -0.64 -0.11 1.86; Zn 0.54 0.27 -1.88; O 1.66 0.31 1.20; Zn -1.34 2.19 -0.01; O -0.91 1.79 1.97; Zn 1.05 2.32 1.43; O 0.39 2.92 -0.26; O 2.41 0.48 -1.65; O -2.41 -0.94 1.69; Ga 3.00 0.86 -0.01; O 0.28 -1.58 -2.71; Zn -1.97 -2.50 0.49; Ga -2.57 -0.52 -2.18; Zn 2.08 -1.06 2.51; O 0.18 -1.17 3.29", "imaginary_wavenumber_cm⁻¹": 346}, "end": {"it_is": "a peroxide ion", "bonds": ["O–O at 1.494 Å"], "its_anions": [{"atom": "O", "its_metals_(and_how_many_O_each_has)": "Zn at 1.94 Å (5 O), Zn at 2.07 Å (5 O)", "Bader_charge_e": -0.66}, {"atom": "O", "its_metals_(and_how_many_O_each_has)": "Ga at 1.91 Å (4 O), Zn at 2.12 Å (4 O), Zn at 2.49 Å (5 O)", "Bader_charge_e": -0.77}]}, "end_over_the_start_eV": {"r²SCAN": 0.4, "HSE06": 0.42, "DD-PBE0": 0.44, "HISS": 0.5, "HSE06, relaxed": 0.42}, "barrier_eV": {"r²SCAN": 1.25, "HSE06": 1.66, "DD-PBE0": 1.74, "HISS": 1.99, "HSE06, relaxed": 1.65}, "barrier's_range_across_methods": {"eV": 0.74, "percent_of_their_mean": 45}, "zero-point_change_eV": -0.05, "rates": {"100 °C": {"prefactor_THz": 25.0, "log10_of_the_rate_per_second": {"r²SCAN": -3.5, "HSE06": -9.0, "DD-PBE0": -10.1, "HISS": -13.4, "HSE06, relaxed": -8.9}, "range_in_decades": 10.0}, "250 °C": {"prefactor_THz": 19.0, "log10_of_the_rate_per_second": {"r²SCAN": 1.3, "HSE06": -2.7, "DD-PBE0": -3.5, "HISS": -5.9, "HSE06, relaxed": -2.7}, "range_in_decades": 7.1}, "400 °C": {"prefactor_THz": 17.0, "log10_of_the_rate_per_second": {"r²SCAN": 3.9, "HSE06": 0.8, "DD-PBE0": 0.2, "HISS": -1.6, "HSE06, relaxed": 0.9}, "range_in_decades": 5.5}}}], "barriers_of_the_other_hops_that_were_found,_in_r²SCAN_at_the_lower_cutoff_eV": [1.44, 1.61, 1.83], "notes": ["r²SCAN's search found a way at about 1.16 eV on which its charge or spin doesn't stay in place, and which isn't counted.", "In r²SCAN, HSE06, DD-PBE0, HISS and relaxed HSE06, another charge's lowest form lies under the top of every hop that was found, so it may sooner change its charge in a film that has free electrons. Doing so in place may take more."]}], "note_on_the_runs": "A run of rough relaxations has up to four, with the time of all and the steps of the longest.", "run_times": ["rough r²SCAN relaxations of a search, in our DFT code, 15 runs (151 atoms): 209 to 1,502 s each on 4 vCPUs (AMD EPYC, AMD EPYC 9755, Intel Xeon).", "rough r²SCAN bands, with their saddles and descents, in our DFT code, 49 runs (151 atoms): 114 to 2,737 s each on 4 vCPUs (AMD EPYC, AMD EPYC 9755, Intel Xeon).", "r²SCAN saddle search and single point, in our DFT code, 3 runs (151 atoms): 245 to 1,171 s each on 8 vCPUs (Intel Xeon).", "single points in HSE06, DD-PBE0, HISS, with the search for lower states, in our DFT code, 3 runs (151 atoms): 868 to 1,304 s each on 16 vCPUs (Intel Xeon, Intel Xeon 6975P-C, Intel Xeon Platinum 8488C).", "HSE06 saddle search and single point, in our DFT code (151 atoms): 1,072 s on 16 vCPUs (Intel Xeon).", "r²SCAN relaxation and single point, in our DFT code, 3 runs (151 atoms): 197 to 578 s each on 8 vCPUs (Intel Xeon).", "HSE06 relaxation and single point, in our DFT code, 2 runs (151 atoms): 525 to 870 s each on 16 vCPUs (AMD EPYC 9755, Intel Xeon).", "the whole cell's rough r²SCAN force constants, by finite differences, in our DFT code, 5 runs (151 atoms): 8,113 to 12,105 s each on 4 vCPUs (AMD EPYC, AMD EPYC 9755).", "single points in HSE06, DD-PBE0, HISS, with the search for lower states, in our DFT code, 3 runs (151 atoms): 34 to 56 s each on one H100.", "HSE06 saddle search and single point, in our DFT code (151 atoms): 24 s on one H100.", "HSE06 relaxation and single point, in our DFT code (151 atoms): 18 s on one H100."]}